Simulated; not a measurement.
{"subject": "Diffusion of H along the Σ5 (001) twist boundary of Cu (fcc)", "series": ["Solutes and the host's own atoms diffusing along the Σ5 (001) twist boundary of Cu (fcc), in which the moving element changes", "Diffusion of H along grain boundaries of Cu (fcc), in which the boundary changes", "Diffusion of H along the Σ5 (001) twist boundary of metals, in which the host changes"], "method": "Plane-wave PAW r²SCAN, at a cutoff of 510 eV, with no spin–orbit coupling, zero-point energy, tunnelling or entropy. The periodic cell has 150 sites and one defect, 8.0 Å from its images. Its size is fixed, as are the atoms at its second boundary, 14.6 Å away on one side and 12.8 Å on the other side. The perfect crystal's cell has 108 sites, and meshes that are about as dense. A learned potential proposed the defect's forms and the hops between them, some of several atoms at once, within about 4.5 Å of the boundary. An optimiser of ours then relaxed on r²SCAN's forces the forms that might be lowest, and the forms and saddles of the lowest routes, aiming at 0.03 eV/Å, on 6 k-points and with a Gaussian smearing of 0.25 eV. Those runs had no spin. Hops in which atoms pass from site to site in a ring round the cell were left out. Each relaxed hop was traced from end to end, in steps that move no atom by more than about 0.7 Å, so a short one may have no points but its ends and its top. No frequencies were calculated. Each energy is a single point on 33 k-points, with a search for lower electronic states, extrapolated from a smearing of 0.15 eV. There the program solves a few k-points and interpolates to the rest, and the search's trials take a coarser mesh. The other methods are such single points on r²SCAN's deciding structures, on 33 k-points, scaled to their own volume of Cu: PBEsol (480 eV, lengths × 0.9964) and RPBE (480 eV, lengths × 1.0269). Lengths, charges and moments are r²SCAN's. A route is a chain of hops that carries H on without end, at least partly along the named direction, and its migration barrier is its highest point over that defect's lowest form. Each activation energy counts from the lowest state in its own cell, so where the boundary binds the mover it can have a higher one than the crystal and still carry more. An activation energy adds the cost of forming that defect from the lowest state of H in the same cell, with the host's atoms taken from or given to the perfect crystal. H was made to travel only as an interstitial.", "known_errors": "In random cases without a gap, a second search, twice as hard and on another potential, changed the easiest direction's value by 0.03 eV on average (2% of the mean value), and by over 0.1 eV in 4 of 32, and the other direction's by 0.02 eV on average (1% of the mean value), and by over 0.1 eV in 3 of 32. In tests, mostly of metals' grain boundaries, a new search in a cell of about twice the area changed the easiest direction's value by 0.15 eV on average (8% of the mean value), and by over 0.1 eV in 7 of 12, and the other direction's by 0.13 eV on average (6% of the mean value), and by over 0.1 eV in 3 of 11. One ordered boundary or interface at 0 K isn't a real one, which is more disordered and has many routes.", "lab_check": "This sort missed its lab check, of activation energies in metals. Differences between guests in one metal were off by 0.41 eV, or 148% of their measured size. Differences between metals' self-diffusion were off by 0.50 eV, or 54% of their measured size. Most guests' measurements are of the triple product, which includes segregation, and were compared with the route's top over the guest in the perfect crystal. The median of three of our higher-energy boundaries stood for a polycrystal. Each was taken in its easiest direction, though a real polycrystal needs the harder ones too.", "clean_boundary": {"method": "r²SCAN", "crystal": "fcc", "sigma": 5, "disorientation_deg": 36.87, "energy_J_m2": 0.824, "excess_volume_A": 0.3, "work_of_separation_J_m2": 2.66, "roomiest_hole_radius_A": 1.87, "roomiest_hole_radius_in_the_bulk_A": 1.79, "repeat_in_coincidence_cells": 1, "found_by": "A search of 11,328 trials on interatomic potentials, ranked by the learned PET-MAD, varied the grains' slide, the boundary's number of atoms and its repeat, at the crystal's composition. r²SCAN relaxed the lowest candidates, and this is the lowest of those that ended soundly, or the simplest that ties with it. Another form lies within 3% of its energy."}, "in_the_perfect_crystal": [{"defect": "H on a site", "searched": {"PET-MAD": {"starts": 5, "forms": 1}, "r²SCAN": {"forms": 1}}, "forms": [{"form": "A", "H": {"neighbours_A": {"Cu": [1.69, 1.69, 1.69]}, "next_atom_beyond_those_A": 2.79, "Voronoi_volume_A3": 10.0, "from_the_nearest_Cu_site_A": 1.2, "Bader_charge_e": -0.24}, "over_the_lowest_form_eV": {"r²SCAN": 0.0}}], "lowest_form_over_the_lowest_state_of_H_here_eV": {"r²SCAN": 0.96, "PBEsol": 1.08, "RPBE": 0.84}}, {"defect": "H as an interstitial", "searched": {"PET-MAD": {"starts": 23, "forms": 2, "paths": 8}, "r²SCAN": {"forms": 2, "paths": 1}}, "forms": [{"form": "A", "H": {"neighbours_A": {"Cu": [1.83, 1.83, 1.83, 1.83, 1.83, 1.83]}, "next_atom_beyond_those_A": 3.11, "Voronoi_volume_A3": 6.1, "Bader_charge_e": -0.28}, "over_the_lowest_form_eV": {"r²SCAN": 0.0}}, {"form": "B", "H": {"neighbours_A": {"Cu": [1.64, 1.64, 1.64, 1.64]}, "next_atom_beyond_those_A": 2.98, "Voronoi_volume_A3": 7.0, "Bader_charge_e": -0.3}, "over_the_lowest_form_eV": {"r²SCAN": 0.21}}], "lowest_form_over_the_lowest_state_of_H_here_eV": {"r²SCAN": 0.0, "PBEsol": 0.0, "RPBE": 0.0}, "main_hops": [{"hop": 1, "between_forms": ["A", "B"], "atoms_that_move_A": [["H", 1.54]], "H_at_the_top": {"neighbours_A": {"Cu": [1.59, 1.59, 1.59]}, "next_atom_beyond_those_A": 2.13, "Voronoi_volume_A3": 6.9, "Bader_charge_e": -0.27}, "top_over_its_two_ends_eV": {"r²SCAN": [0.36, 0.15]}, "top_over_the_lowest_form_eV": {"r²SCAN": 0.36}}], "lowest_route_in_any_direction": {"hops_in_a_repeat": 2, "repeat_A": 2.53, "highest_hop": 1, "migration_barrier_eV": {"r²SCAN": 0.36, "PBEsol": 0.4, "RPBE": 0.31}}}], "at_the_boundary": [{"defect": "H on a site", "searched": {"PET-MAD": {"starts": 36, "forms": 21}, "r²SCAN": {"forms": 9}}, "forms": [{"form": "A", "H": {"height_A": 1.68, "neighbours_A": {"Cu": [1.68, 1.7, 1.71]}, "next_atom_beyond_those_A": 2.46, "Voronoi_volume_A3": 9.0, "from_the_nearest_Cu_site_A": 1.11, "Bader_charge_e": -0.26}, "host_atoms_well_off_their_sites": 1, "over_the_lowest_form_eV": {"r²SCAN": 0.0}}, {"form": "B", "H": {"height_A": 2.75, "neighbours_A": {"Cu": [1.81, 1.82, 1.82, 1.82, 1.85]}, "next_atom_beyond_those_A": 2.48, "Voronoi_volume_A3": 7.6, "from_the_nearest_Cu_site_A": 1.65, "Bader_charge_e": -0.26}, "host_atoms_well_off_their_sites": 1, "over_the_lowest_form_eV": {"r²SCAN": 0.04}}], "lowest_form_over_the_lowest_state_of_H_here_eV": {"r²SCAN": 0.61, "PBEsol": 0.65, "RPBE": 0.51}}, {"defect": "H as an interstitial", "searched": {"PET-MAD": {"starts": 138, "forms": 87, "paths": 1010}, "r²SCAN": {"forms": 18, "paths": 6, "further_tops_looked_at": 45}}, "forms": [{"form": "A", "H": {"height_A": 0.01, "neighbours_A": {"Cu": [1.7, 1.71, 1.71, 1.71]}, "next_atom_beyond_those_A": 2.97, "Voronoi_volume_A3": 8.2, "Bader_charge_e": -0.27}, "over_the_lowest_form_eV": {"r²SCAN": 0.0}}, {"form": "B", "H": {"height_A": 0.01, "neighbours_A": {"Cu": [1.71, 1.71, 1.71, 1.71]}, "next_atom_beyond_those_A": 2.98, "Voronoi_volume_A3": 8.2, "Bader_charge_e": -0.27}, "over_the_lowest_form_eV": {"r²SCAN": 0.0}}, {"form": "C", "H": {"height_A": 0.14, "neighbours_A": {"Cu": [1.71, 1.72, 1.79, 1.86]}, "next_atom_beyond_those_A": 2.39, "Voronoi_volume_A3": 7.5, "Bader_charge_e": -0.26}, "over_the_lowest_form_eV": {"r²SCAN": 0.06}}, {"form": "D", "H": {"height_A": 0.15, "neighbours_A": {"Cu": [1.71, 1.72, 1.8, 1.86]}, "next_atom_beyond_those_A": 2.37, "Voronoi_volume_A3": 7.5, "Bader_charge_e": -0.26}, "over_the_lowest_form_eV": {"r²SCAN": 0.06}}, {"form": "E", "H": {"height_A": 0.12, "neighbours_A": {"Cu": [1.71, 1.72, 1.81, 1.85]}, "next_atom_beyond_those_A": 2.39, "Voronoi_volume_A3": 7.5, "Bader_charge_e": -0.26}, "over_the_lowest_form_eV": {"r²SCAN": 0.06}}, {"form": "F", "H": {"height_A": 0.54, "neighbours_A": {"Cu": [1.72, 1.78, 1.79, 1.97]}, "next_atom_beyond_those_A": 2.2, "Voronoi_volume_A3": 7.4, "Bader_charge_e": -0.26}, "over_the_lowest_form_eV": {"r²SCAN": 0.07}}, {"form": "G", "H": {"height_A": 1.02, "neighbours_A": {"Cu": [1.78, 1.79, 1.82, 1.85, 1.96]}, "next_atom_beyond_those_A": 2.35, "Voronoi_volume_A3": 7.2, "Bader_charge_e": -0.26}, "over_the_lowest_form_eV": {"r²SCAN": 0.08}}], "lowest_form_over_the_lowest_state_of_H_here_eV": {"r²SCAN": 0.0, "PBEsol": 0.0, "RPBE": 0.0}, "main_hops": [{"hop": 1, "between_forms": ["A", "G"], "atoms_that_move_A": [["H", 1.59]], "H_at_the_top": {"height_A": 0.28, "neighbours_A": {"Cu": [1.68, 1.71, 1.74]}, "next_atom_beyond_those_A": 2.27, "Voronoi_volume_A3": 7.7, "Bader_charge_e": -0.24}, "top_over_its_two_ends_eV": {"r²SCAN": [0.11, 0.04]}, "top_over_the_lowest_form_eV": {"r²SCAN": 0.11}}, {"hop": 2, "between_forms": ["A", "F"], "atoms_that_move_A": [["H", 1.32]], "H_at_the_top": {"height_A": 0.29, "neighbours_A": {"Cu": [1.68, 1.7, 1.73]}, "next_atom_beyond_those_A": 2.28, "Voronoi_volume_A3": 7.7, "Bader_charge_e": -0.24}, "top_over_its_two_ends_eV": {"r²SCAN": [0.12, 0.05]}, "top_over_the_lowest_form_eV": {"r²SCAN": 0.12}}, {"hop": 3, "between_forms": ["G", "D"], "atoms_that_move_A": [["H", 2.11]], "H_at_the_top": {"height_A": 0.37, "neighbours_A": {"Cu": [1.59, 1.6, 1.6]}, "next_atom_beyond_those_A": 2.57, "Voronoi_volume_A3": 8.4, "Bader_charge_e": -0.27}, "top_over_its_two_ends_eV": {"r²SCAN": [0.18, 0.2]}, "top_over_the_lowest_form_eV": {"r²SCAN": 0.25}}, {"hop": 4, "between_forms": ["F", "C"], "atoms_that_move_A": [["H", 1.78]], "H_at_the_top": {"height_A": 0.38, "neighbours_A": {"Cu": [1.59, 1.6, 1.6]}, "next_atom_beyond_those_A": 2.57, "Voronoi_volume_A3": 8.4, "Bader_charge_e": -0.27}, "top_over_its_two_ends_eV": {"r²SCAN": [0.19, 0.2]}, "top_over_the_lowest_form_eV": {"r²SCAN": 0.26}}], "lowest_route_along_[310]": {"hops_in_a_repeat": 6, "repeat_A": {"[310]": 5.65, "[-130]": 5.65}, "highest_hop": 4, "migration_barrier_eV": {"r²SCAN": 0.26, "PBEsol": 0.28, "RPBE": 0.22}}, "lowest_route_along_[-130]": {"hops_in_a_repeat": 6, "repeat_A": {"[310]": 5.65, "[-130]": 5.65}, "highest_hop": 4, "migration_barrier_eV": {"r²SCAN": 0.26, "PBEsol": 0.28, "RPBE": 0.22}}}], "result": {"in the perfect crystal": {"carried_in_r²SCAN_by": "H as an interstitial", "activation_energy_eV": {"r²SCAN": 0.36, "PBEsol": 0.4, "RPBE": 0.31}}, "along [310]": {"carried_in_r²SCAN_by": "H as an interstitial", "activation_energy_eV": {"r²SCAN": 0.26, "PBEsol": 0.28, "RPBE": 0.22}}, "along [-130]": {"carried_in_r²SCAN_by": "H as an interstitial", "activation_energy_eV": {"r²SCAN": 0.26, "PBEsol": 0.28, "RPBE": 0.22}}, "segregation_energy_eV_negative_if_bound": {"r²SCAN": -0.19, "PBEsol": -0.14, "RPBE": -0.15}, "easiest_top_over_the_lowest_state_in_the_perfect_crystal_eV": {"r²SCAN": 0.07, "PBEsol": 0.14, "RPBE": 0.07}, "easiest_direction_less_the_perfect_crystal_eV": {"r²SCAN": -0.1, "PBEsol": -0.13, "RPBE": -0.09}, "agreement": "The methods agree on the sign. In r²SCAN, PBEsol and RPBE the activation energy is lower along the boundary. They span 0.04 eV, or 31% of the largest.", "with_the_segregation_energy_counted": {"about": "That difference plus the segregation energy is the change in the activation energy of the flux of H, while it's dilute and in equilibrium with the perfect crystal. A strongly bound one soon fills its sites, and then gains less.", "easiest_direction_less_the_perfect_crystal_eV": {"r²SCAN": -0.29, "PBEsol": -0.26, "RPBE": -0.24}, "agreement": "The methods agree on the sign. In r²SCAN, PBEsol and RPBE that flux has a lower activation energy along the boundary. They span 0.05 eV, or 17% of the largest."}, "log10_rates": {"about": "The common logarithm of (kT/h) exp(−E/kT), per second, with that activation energy as E. The prefactor is assumed, and entropies and correlation are left out, so it may be off by a few powers of ten.", "at_100_C": {"easiest direction": {"r²SCAN": 9.4, "PBEsol": 9.1, "RPBE": 9.9, "spread": 0.8}, "perfect crystal": {"r²SCAN": 8.0, "PBEsol": 7.5, "RPBE": 8.7, "spread": 1.2}}, "at_400_C": {"easiest direction": {"r²SCAN": 11.2, "PBEsol": 11.1, "RPBE": 11.5, "spread": 0.4}, "perfect crystal": {"r²SCAN": 10.5, "PBEsol": 10.2, "RPBE": 10.8, "spread": 0.6}}}}, "structures": {"of": "H as an interstitial, at the boundary, relaxed in r²SCAN", "cell_A": [[5.6536, 5.6536, 0.0], [-5.6536, 5.6536, 0.0], [-2.8221, -0.5261, 27.4167]], "boundary_at_z_A": 13.71, "symbols": "Cu Cu Cu Cu Cu Cu Cu Cu Cu Cu Cu Cu Cu Cu Cu Cu Cu Cu Cu Cu Cu Cu Cu Cu Cu Cu Cu Cu Cu Cu Cu Cu Cu Cu Cu Cu Cu Cu Cu Cu Cu Cu Cu Cu Cu Cu Cu Cu Cu Cu Cu Cu Cu Cu Cu Cu Cu Cu Cu Cu Cu Cu Cu Cu Cu Cu Cu Cu Cu Cu Cu Cu Cu Cu Cu Cu Cu Cu Cu Cu Cu Cu Cu Cu Cu Cu Cu Cu Cu Cu Cu Cu Cu Cu Cu Cu Cu Cu Cu Cu Cu Cu Cu Cu Cu Cu Cu Cu Cu Cu Cu Cu Cu Cu Cu Cu Cu Cu Cu Cu Cu Cu Cu Cu Cu Cu Cu Cu Cu Cu Cu Cu Cu Cu Cu Cu Cu Cu Cu Cu Cu Cu Cu Cu Cu Cu Cu Cu Cu Cu H", "lowest_form_A": [[1.96, 0.35, 0.18], [5.44, 4.82, 0.18], [0.78, 2.52, 0.18], [4.26, 1.34, 0.19], [-1.39, 2.63, 25.44], [-0.22, 4.8, 25.44], [0.78, 1.45, 25.44], [1.96, 3.62, 25.45], [-2.54, 0.31, 25.66], [0.28, 3.14, 27.38], [1.96, 6.0, 0.18], [5.44, 10.48, 0.18], [0.78, 8.18, 0.18], [4.26, 7.0, 0.19], [-1.39, 8.29, 25.44], [-0.22, 10.46, 25.44], [0.78, 7.11, 25.44], [1.96, 9.28, 25.45], [-2.54, 5.96, 25.66], [0.28, 8.8, 27.38], [1.44, 4.23, 1.92], [2.55, 2.0, 1.92], [3.66, 5.35, 1.92], [4.78, 3.12, 1.92], [0.28, 0.85, 1.98], [-0.28, 4.8, 3.72], [4.23, 1.41, 3.72], [0.85, 2.55, 3.72], [1.98, 0.28, 3.72], [3.11, 3.68, 3.73], [0.28, 0.85, 5.5], [2.54, 1.98, 5.51], [4.8, 3.11, 5.51], [1.41, 4.24, 5.51], [3.68, 5.37, 5.51], [4.24, 1.41, 7.29], [1.98, 0.28, 7.29], [0.84, 2.55, 7.3], [3.11, 3.68, 7.3], [-0.28, 4.81, 7.31], [2.54, 1.98, 9.07], [3.66, 5.37, 9.09], [1.42, 4.24, 9.09], [-0.85, 3.1, 9.09], [0.28, 0.86, 9.09], [-0.29, 4.81, 10.83], [3.11, 3.65, 10.88], [0.87, 2.53, 10.88], [1.99, 0.31, 10.89], [4.21, 1.43, 10.89], [1.36, 4.28, 12.61], [-0.79, 3.12, 12.63], [0.22, 0.84, 12.63], [3.72, 5.34, 12.61], [2.55, 1.95, 12.85], [-0.32, 4.83, 14.59], [0.86, 1.49, 14.8], [2.02, 3.64, 14.83], [3.04, 0.33, 14.8], [-1.42, 2.51, 14.81], [1.39, -0.28, 16.55], [0.27, 3.16, 16.55], [-0.83, 0.84, 16.55], [3.7, 4.26, 16.55], [2.54, 2.0, 16.6], [3.11, 0.3, 18.34], [0.84, 1.43, 18.34], [1.98, 3.7, 18.34], [-1.4, 2.57, 18.34], [-0.28, 4.83, 18.36], [2.54, 2.0, 20.12], [-1.98, 4.26, 20.13], [1.42, -0.26, 20.13], [-0.85, 0.87, 20.13], [0.28, 3.13, 20.14], [3.11, 0.3, 21.9], [1.99, 3.7, 21.91], [0.85, 1.43, 21.91], [-1.42, 2.56, 21.91], [-0.28, 4.83, 21.92], [0.28, 3.13, 23.65], [-0.87, 0.86, 23.71], [-1.99, 4.28, 23.71], [1.44, -0.25, 23.71], [2.55, 1.97, 23.71], [1.44, 9.88, 1.92], [2.55, 7.66, 1.92], [3.66, 11.0, 1.92], [4.78, 8.77, 1.92], [0.28, 6.5, 1.98], [-0.28, 10.45, 3.72], [4.23, 7.07, 3.72], [0.85, 8.21, 3.72], [1.99, 5.93, 3.72], [3.11, 9.33, 3.73], [0.28, 6.5, 5.5], [2.54, 7.63, 5.51], [4.8, 8.76, 5.51], [1.41, 9.9, 5.51], [3.68, 11.02, 5.51], [4.24, 7.06, 7.3], [1.97, 5.94, 7.3], [0.84, 8.2, 7.29], [3.11, 9.33, 7.3], [-0.28, 10.46, 7.31], [2.54, 7.64, 9.07], [3.67, 11.03, 9.09], [1.42, 9.9, 9.09], [-0.85, 8.76, 9.09], [0.28, 6.51, 9.09], [-0.28, 10.46, 10.83], [3.09, 9.31, 10.88], [0.87, 8.19, 10.89], [1.98, 5.97, 10.88], [4.21, 7.08, 10.88], [1.38, 9.98, 12.63], [-0.77, 8.78, 12.64], [0.2, 6.49, 12.64], [3.69, 10.95, 12.64], [2.54, 7.68, 12.85], [-0.24, 10.47, 14.59], [0.86, 7.17, 14.8], [2.06, 9.33, 14.8], [3.08, 6.01, 14.83], [-1.43, 8.14, 14.8], [1.38, 5.39, 16.55], [0.28, 8.81, 16.54], [-0.84, 6.5, 16.54], [3.7, 9.93, 16.55], [2.55, 7.66, 16.6], [3.11, 5.95, 18.34], [0.84, 7.09, 18.34], [1.98, 9.35, 18.34], [-1.4, 8.22, 18.34], [-0.28, 10.48, 18.36], [2.54, 7.65, 20.12], [-1.98, 9.91, 20.12], [1.42, 5.39, 20.13], [-0.85, 6.52, 20.13], [0.28, 8.78, 20.14], [3.11, 5.96, 21.9], [1.99, 9.35, 21.92], [0.85, 7.08, 21.91], [-1.42, 8.22, 21.92], [-0.28, 10.49, 21.92], [0.28, 8.78, 23.65], [-0.87, 6.51, 23.71], [-1.99, 9.94, 23.71], [1.44, 5.4, 23.71], [2.55, 7.63, 23.71], [2.53, 4.84, 13.72]], "top_of_the_easiest_route_A": [[1.96, 0.35, 0.18], [5.44, 4.82, 0.18], [0.78, 2.52, 0.18], [4.26, 1.34, 0.19], [-1.39, 2.63, 25.44], [-0.22, 4.8, 25.44], [0.78, 1.45, 25.44], [1.96, 3.62, 25.45], [-2.54, 0.31, 25.66], [0.28, 3.14, 27.38], [1.96, 6.0, 0.18], [5.44, 10.48, 0.18], [0.78, 8.18, 0.18], [4.26, 7.0, 0.19], [-1.39, 8.29, 25.44], [-0.22, 10.46, 25.44], [0.78, 7.11, 25.44], [1.96, 9.28, 25.45], [-2.54, 5.96, 25.66], [0.28, 8.8, 27.38], [1.44, 4.23, 1.92], [2.56, 2.0, 1.92], [3.67, 5.34, 1.92], [4.78, 3.12, 1.92], [0.28, 0.84, 1.98], [-0.28, 4.79, 3.72], [4.24, 1.41, 3.72], [0.85, 2.55, 3.72], [1.99, 0.28, 3.72], [3.11, 3.67, 3.73], [0.28, 0.84, 5.5], [2.55, 1.98, 5.51], [4.81, 3.11, 5.51], [1.42, 4.24, 5.51], [3.68, 5.37, 5.51], [4.25, 1.41, 7.29], [1.98, 0.28, 7.29], [0.85, 2.54, 7.29], [3.12, 3.67, 7.3], [-0.28, 4.8, 7.3], [2.55, 1.97, 9.08], [3.68, 5.37, 9.09], [1.42, 4.23, 9.08], [-0.84, 3.1, 9.08], [0.29, 0.85, 9.09], [-0.28, 4.8, 10.83], [3.11, 3.63, 10.89], [0.88, 2.53, 10.89], [2.0, 0.3, 10.89], [4.23, 1.42, 10.9], [1.39, 4.29, 12.62], [-0.78, 3.12, 12.64], [0.25, 0.83, 12.62], [3.67, 5.32, 12.56], [2.55, 1.99, 12.86], [-0.29, 4.84, 14.58], [0.87, 1.5, 14.8], [1.99, 3.67, 14.82], [3.03, 0.32, 14.8], [-1.42, 2.52, 14.82], [1.4, -0.27, 16.56], [0.26, 3.15, 16.56], [-0.84, 0.85, 16.54], [3.67, 4.28, 16.55], [2.53, 2.0, 16.61], [3.1, 0.3, 18.35], [0.83, 1.44, 18.35], [1.96, 3.71, 18.34], [-1.41, 2.57, 18.35], [-0.29, 4.83, 18.36], [2.54, 2.01, 20.12], [-1.98, 4.26, 20.14], [1.41, -0.26, 20.13], [-0.86, 0.87, 20.13], [0.28, 3.13, 20.14], [3.1, 0.31, 21.91], [1.98, 3.7, 21.92], [0.84, 1.43, 21.92], [-1.43, 2.56, 21.92], [-0.29, 4.84, 21.92], [0.28, 3.13, 23.65], [-0.88, 0.86, 23.71], [-1.99, 4.29, 23.71], [1.44, -0.25, 23.71], [2.55, 1.98, 23.71], [1.44, 9.88, 1.92], [2.56, 7.65, 1.92], [3.67, 11.0, 1.92], [4.78, 8.77, 1.92], [0.29, 6.5, 1.98], [-0.28, 10.45, 3.72], [4.24, 7.06, 3.72], [0.85, 8.2, 3.72], [1.99, 5.93, 3.72], [3.11, 9.32, 3.73], [0.29, 6.5, 5.5], [2.55, 7.63, 5.51], [4.81, 8.76, 5.51], [1.42, 9.89, 5.51], [3.68, 11.02, 5.51], [4.25, 7.06, 7.3], [1.98, 5.93, 7.3], [0.85, 8.19, 7.29], [3.12, 9.33, 7.29], [-0.28, 10.46, 7.31], [2.55, 7.63, 9.07], [3.68, 11.02, 9.08], [1.43, 9.89, 9.08], [-0.84, 8.75, 9.08], [0.29, 6.5, 9.09], [-0.27, 10.45, 10.83], [3.11, 9.31, 10.88], [0.88, 8.18, 10.88], [1.99, 5.95, 10.88], [4.23, 7.08, 10.88], [1.42, 9.96, 12.62], [-0.75, 8.76, 12.64], [0.25, 6.46, 12.63], [3.71, 10.96, 12.64], [2.54, 7.66, 12.84], [-0.11, 10.4, 14.63], [0.8, 7.22, 14.78], [2.09, 9.32, 14.8], [2.91, 6.04, 14.79], [-1.48, 8.16, 14.81], [1.35, 5.4, 16.55], [0.26, 8.81, 16.56], [-0.86, 6.51, 16.55], [3.7, 9.93, 16.55], [2.53, 7.66, 16.61], [3.1, 5.96, 18.34], [0.82, 7.09, 18.35], [1.98, 9.36, 18.35], [-1.42, 8.23, 18.35], [-0.29, 10.49, 18.35], [2.54, 7.65, 20.12], [-1.98, 9.92, 20.13], [1.41, 5.4, 20.13], [-0.86, 6.53, 20.14], [0.28, 8.79, 20.14], [3.1, 5.96, 21.91], [1.98, 9.35, 21.92], [0.85, 7.08, 21.92], [-1.43, 8.22, 21.92], [-0.29, 10.49, 21.92], [0.28, 8.78, 23.65], [-0.88, 6.51, 23.71], [-1.99, 9.94, 23.71], [1.44, 5.4, 23.71], [2.55, 7.63, 23.71], [4.15, 5.32, 14.09]]}, "run_times": ["search for forms and paths on the learned potential PET-MAD, 16 runs (108 to 151 atoms): 2 to 864 s each on 8 vCPUs (AMD EPYC, Intel Xeon).", "search for forms and paths on the learned potential PET-MAD (151 atoms): 7,843 s on 16 vCPUs (AMD EPYC).", "force constants on the learned potential PET-MAD, from which DFT's optimiser starts, 16 runs (150 to 151 atoms): 46 to 151 s each on 8 vCPUs (AMD EPYC, Intel Xeon).", "r²SCAN relaxations of forms, paths and saddles in the DFT code, 21 runs (150 to 151 atoms): 9 to 100 s each on one H100.", "r²SCAN single point, with a search for lower electronic states, in the DFT code, 14 runs (108 to 151 atoms): 42 to 70 s each on one H100.", "PBEsol stresses of the perfect crystal, for its lattice, in the DFT code (1 atoms): 4 s on 16 vCPUs (AMD EPYC).", "PBEsol single point, with a search for lower electronic states, in the DFT code, 9 runs (108 to 151 atoms): 22 to 36 s each on one H100.", "RPBE stresses of the perfect crystal, for its lattice, in the DFT code (1 atoms): 5 s on 16 vCPUs (AMD EPYC).", "RPBE single point, with a search for lower electronic states, in the DFT code, 9 runs (108 to 151 atoms): 26 to 42 s each on one H100.", "r²SCAN single point, with a search for lower electronic states, in the DFT code, 5 runs (108 to 150 atoms): 494 to 1,006 s each on 16 vCPUs (AMD EPYC).", "r²SCAN relaxations of forms, paths and saddles in the DFT code, 4 runs (108 to 109 atoms): 180 to 434 s each on 8 vCPUs (AMD EPYC, AMD EPYC 9755).", "PBEsol single point, with a search for lower electronic states, in the DFT code, 2 runs (109 atoms): 425 to 431 s each on 16 vCPUs (AMD EPYC 9755).", "RPBE single point, with a search for lower electronic states, in the DFT code, 2 runs (109 atoms): 459 to 917 s each on 16 vCPUs (Intel Xeon 6975P-C, Intel Xeon Platinum 8375C)."]}